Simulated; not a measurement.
{"reaction": "Hf(N(CH3)2)4 + Al(C2H5)3 → Hf(N(CH3)2)3(C2H5) + Al(N(CH3)2)(C2H5)2", "what": "Exchange of ligands in the gas: N(CH3)2 on Hf changes places with C2H5 on the Al of Al(C2H5)3.", "about": "One reaction of two uncharged molecules in the gas. The first is a precursor for atomic layer or chemical vapour deposition, a fragment of one or the product of its earlier exchanges, and the other a co-reactant, etchant, by-product or radical that it may meet. Such reactions run where doses overlap, and are only analogues of those on a surface. The reaction was listed by rule, so the same pair may react faster in another way, and its molecules may never have been made. Each is taken as a monomer, though some, such as BH3 and many of Al's, dimerise. Formulas show which atoms are joined, and no multiple bonds.", "method": {"program": "PySCF 2.15.1, in Gaussian basis sets with density fitting. Elements beyond Kr have scalar-relativistic core potentials, and lighter ones no relativity.", "search": "The learned potential OrbMol-v2 searched each molecule's shapes, conformers and spins. It sought the path from random guesses with the bonds half made, and by drawing the free molecules together, and followed each saddle down on both sides. Isomers of one complex are taken to interconvert freely.", "structures": "The lowest few forms of each molecule and the lowest path's saddles were relaxed in ωB97X-D3(BJ), in def2-TZVP with def2-SVP on C and H. So were that path's intermediates, and the reactants' complex and the deepest one where the potential binds them by over 34 kJ/mol, in one whole spin. That functional also gave the harmonic vibrations (by finite differences), the dipoles, the Mayer bond orders and the Hirshfeld charges, whose free atoms are spherical, spin-restricted Hartree–Fock ones.", "energies": "Single points on those structures in def2-TZVPD, with no counterpoise correction. ωB97M-V is the main method, and each molecule has the spin that is lowest in it. Open shells are unrestricted, and so is a singlet saddle, pair's complex or molecule with a partly filled d shell, where ωB97X-D3(BJ) finds that lower. Those states were tested for stability only in that functional, from which the others start. The d⁰ molecules of Cr, Ru and Os were tested too, unless a doubt says otherwise, but are taken as open shells only where all four functionals prefer that by 8 kJ/mol or more, since exact exchange favours it. Other singlet molecules are restricted and untested. r²SCAN has no exact exchange, and usually puts barriers too low. Spin–orbit coupling is left out, but for the levels of free O, OH and halogen atoms, which are from separate first-order PBE0 runs in our DFT code.", "thermal_terms": "Ideal gases at 1 bar, of rigid rotors with unscaled harmonic vibrations, each in one conformer. The entropy of modes under about 100 cm⁻¹ is damped by Grimme's formula. All the methods share these terms."}, "known_errors": ["Against measurements on small molecules, ωB97M-V missed three of our five marks. Its reaction enthalpies are off by 7 kJ/mol on average (8%) in 27 cases with no transition metal, which passed, and by 20 (24%) in 14 with one, which missed. Its 16 rates of abstraction are off threefold on average, which passed. Its 12 other rates are off twentyfold, and their changes between like cases by 106%, which missed. The worst are its only two of transition metals: Ti(NMe2)4 with NH3 is ten million times too slow, for no known reason, and Fe(CO)4 with H2, which changes spin, 20,000 times too fast. Its 20 activation energies are off by 7 kJ/mol (42%), which missed. In that order CCSD(T), which lacks that Ti case, is off by 6%, 16%, elevenfold, eightfold and 21%. Four more cases have no calculated rate. Nearly all the rates are of silanes and germanes, and none is of Mo, W, Ru, Rh or Ir, nor of an exchange between centres, a silylation, an addition to an oxo or a transfer of O.", "In 47 random cases with a rate, most of them small, a separate search from other random starts gave one over ten times higher in 1 (2%), by 300,000 times, and over ten times lower in 2.", "DFT refines only the potential's lowest saddle for a stage, unless that fails. "], "molecules": {"Hf(N(CH3)2)4": {"spin": "singlet", "reacting_bonds": ["Hf–N 2.05 Å, order 1.04"], "charges_e": ["Hf +0.70"], "dipole_D": 0.01, "symmetry_number": 2}, "Al(C2H5)3": {"spin": "singlet", "reacting_bonds": ["Al–C 1.96 Å, order 1.03"], "charges_e": ["Al +0.57"], "dipole_D": 0.0, "symmetry_number": 3}, "Hf(N(CH3)2)3(C2H5)": {"spin": "singlet", "reacting_bonds": ["Hf–C 2.26 Å, order 0.99"], "charges_e": ["Hf +0.68"], "dipole_D": 1.31, "symmetry_number": 1}, "Al(N(CH3)2)(C2H5)2": {"spin": "singlet", "reacting_bonds": ["Al–N 1.78 Å, order 1.15"], "charges_e": ["Al +0.55"], "dipole_D": 0.29, "symmetry_number": 1}}, "reaction_enthalpy_at_298_K_kJ_mol": {"ωB97M-V": 6.3, "PW6B95-D3(BJ)": 4.3, "PBE0-D3(BJ)": 8.8, "r²SCAN-D4": 6.6, "range": "4.5 kJ/mol, of values near zero", "signs": "agree"}, "of_which_zero_point_kJ_mol": 5.1, "reaction_entropy_at_298_K_J_mol_K": 5.2, "ωB97M-V_reaction_free_energy_at_1_bar_kJ_mol": {"100 °C": 3.6, "200 °C": 1.8, "300 °C": -0.1, "400 °C": -2.1}, "paths": [{"whole_spin": "singlet", "tries": 100, "path": "The lowest found, which DFT didn't confirm whole, so it has no rate. A lower one may exist.", "stages": [{"unchecked": "On the potential the free products can fall together into the reactants' complex with no barrier. DFT's check of that failed."}], "lowest_complexes_found": [{"what": "the products' complex", "enthalpy_over_the_free_reactants_at_298_K_kJ_mol": {"ωB97M-V": -166.3, "PW6B95-D3(BJ)": -164.7, "PBE0-D3(BJ)": -155.9, "r²SCAN-D4": -153.9, "range": "12.4 kJ/mol, 8% of their mean size", "signs": "agree"}, "entropy_at_298_K_J_mol_K": -249.6, "parting": ["Hf–N 2.38 Å, order 0.43", "Al–C 4.66 Å, order 0.00"], "forming": ["Hf–C 2.25 Å, order 1.01", "Al–N 1.92 Å, order 0.67"], "other_bonds_between_the_two": ["N–Al 1.95 Å, order 0.57"], "charge_on_the_first_reactants_atoms_e": 0.25}, {"what": "an intermediate with both the old and the new bonds, off the path that was found", "enthalpy_over_the_free_reactants_at_298_K_kJ_mol": {"ωB97M-V": -123.6, "PW6B95-D3(BJ)": -128.9, "PBE0-D3(BJ)": -116.0, "r²SCAN-D4": -117.1, "range": "12.9 kJ/mol, 11% of their mean size", "signs": "agree"}, "entropy_at_298_K_J_mol_K": -240.0, "parting": ["Hf–N 2.23 Å, order 0.61", "Al–C 2.05 Å, order 0.87"], "forming": ["Hf–C 2.72 Å, order 0.31", "Al–N 1.95 Å, order 0.53"], "charge_on_the_first_reactants_atoms_e": 0.17}]}], "notes_on_the_results": {"doubts": ["At 100 °C and 1 bar a complex's free energy in ωB97M-V is 75 kJ/mol under both the free reactants' and the products'. So once collisions have cooled it the pair can be held there."]}, "run_times": ["search over shapes, conformers and spins, with the learned potential OrbMol-v2, 2 runs (35 to 37 atoms): 169 to 199 s each on 16 vCPUs (AMD EPYC).", "ωB97X-D3(BJ) relaxations and vibrations, and single points in four functionals, in PySCF, 2 runs (35 to 37 atoms): 3,617 to 4,979 s each on 16 vCPUs (AMD EPYC, Intel Xeon).", "search over shapes, conformers and spins, with the learned potential OrbMol-v2, 2 runs (22 to 24 atoms): 98 to 120 s each on 4 vCPUs (AMD EPYC).", "ωB97X-D3(BJ) relaxations and vibrations, and single points in four functionals, in PySCF, 2 runs (22 to 24 atoms): 856 to 1,207 s each on 8 vCPUs (AMD EPYC, Intel Xeon).", "search for a reaction's path, with the learned potential OrbMol-v2 (59 atoms): 3,830 s on 16 vCPUs (AMD EPYC).", "single points along a path in PySCF, with no result as it passed its time limit: 60,004 s on 32 vCPUs (AMD EPYC).", "single points along a path in PySCF, with no result as it passed its time limit: 60,004 s on 60 vCPUs (Intel Xeon).", "ωB97X-D3(BJ) relaxation of a complex, its vibrations, and single points in four functionals, in PySCF, 2 runs (59 atoms): 20,429 to 42,843 s each on 32 vCPUs (AMD EPYC, Intel Xeon)."]}